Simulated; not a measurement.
{"material": "C2/m In₂Si₂O₇(110) on P-3m1 HfSe₂(0001)", "family": "junctions of semiconductors and insulators", "design": {"substrate": "HfSe2", "film": "In2Si2O7", "fit": 1}, "method": "One abrupt interface between two stoichiometric slabs in vacuum, at 0 K, with the film strained to the substrate. Indices are on the axes of each space group's standard setting. Each crystal was relaxed beforehand in r²SCAN+rVV10 in VASP. The learned potential PET-MAD ranked its faces and endings, and with D3 chose the arrangement, and but for magnetic metals and some other magnets set the film's thinning and inner displacements and each slab's far face, which DFT holds as they are. r²SCAN+rVV10 in our DFT code (PAW, 480 eV, dipole correction) relaxed up to 6 Å on each side of the interface, and the same atoms of each slab alone, for up to three pairs of endings. The values are those of the pair with the highest work of separation less the cost of its two cuts, which is the potential's less what the bare slabs gain in DFT. Band edges are those of the unstrained bulk crystals in HSE06, plus any spin–orbit shift from r²SCAN in VASP, lined up by the atoms' potentials in each slab's middle, and followed to the interface along any field there.", "check_against_measurements": {"summary": "The valence offsets were compared with published measurements on 103 pairs, whatever face was measured, and the conduction offsets on 40, many of them derived from measured gaps. They were 0.91 and 0.93 eV off (root mean square). Half of the valence offsets were within 0.38 eV, but 19 missed by over 1 eV, and the worst by 3.9 eV. Sorted afterwards, those with a face that is said to be made neutral by a partly filled plane, or with a warning of a field, did no better than predicting no change, and those with a gap of over 6 eV were about 1.2 eV off. The work and the dipole are unchecked. About a fifth of the library was added after this comparison: most of its magnets, ordered alloys and semimetals, every crystal of over 24 atoms, and those with Pr, Nd or a noble gas.", "properties": {"valence offset": {"bar": "missed, with a mean error in a change of 0.92 eV, against a bar of 0.35 and 1.76 for predicting no change", "least_change_taken_as_resolved": "0.95 eV"}, "conduction offset": {"bar": "missed, with a mean error in a change of 0.70 eV, against a bar of 0.35 and 1.42 for predicting no change", "least_change_taken_as_resolved": "0.95 eV"}}}, "warnings": ["Nothing tests how far the two crystals would react in time, or whether this interface could be grown. Other faces, endings or oxygen contents can give very different values."], "substrate": {"formula": "HfSe2", "space_group": "P-3m1", "lattice_lengths_A": [3.755, 3.755, 6.19], "face": "(0001)", "cells_in_the_ending": 1, "outer_planes_before_relaxing": "Se, Hf at 1.6 Å", "on_the_relaxed_bare_face": "each element's outermost atom lies at a depth of 0.0 Å for Se and 1.6 Å for Hf", "hse06_gap_eV": 1.0, "r2scan_rvv10_gap_without_spin_orbit_coupling_eV": 0.78, "spin_orbit_coupling_included": true, "bare_ionisation_energy_eV": 5.87, "bare_electron_affinity_eV": 4.87}, "film": {"formula": "In2Si2O7", "space_group": "C2/m", "lattice_lengths_A": [6.643, 8.621, 4.704], "face": "(110)", "cells_in_the_ending": 1, "outer_planes_before_relaxing": "O₂, In at 0.4 Å, Si at 0.9 Å, O at 1.6 Å", "on_the_relaxed_bare_face": "each element's outermost atom lies at a depth of 0.0 Å for O, 0.7 Å for In and 1.0 Å for Si", "note": "The lattice lengths are the unstrained crystal's, and the bare levels the strained film's.", "hse06_gap_eV": 4.78, "r2scan_rvv10_gap_without_spin_orbit_coupling_eV": 3.6, "spin_orbit_coupling_included": true, "bare_ionisation_energy_eV": 8.82, "bare_electron_affinity_eV": 4.04}, "fit": "3 cells of In₂Si₂O₇(110) on 6 of HfSe₂(0001), with [1-1-2] along [11-20], in 73.3 Å² and 204 atoms; the film is strained by +0.4% and −4.1% in the plane and +2.0% along its normal", "values": {"valence_offset_eV": -2.26, "conduction_offset_eV": 1.52, "work_of_separation_J_per_m2": 0.36, "shortest_distance_across_A": 2.96, "interface_dipole_eV": 0.7, "alignment": "straddling (type I), with the lower conduction edge in HfSe₂ and the higher valence edge in HfSe₂"}, "standard_errors": {}, "definitions": {"valence_offset_eV": "The film's valence edge less the substrate's.", "conduction_offset_eV": "The film's conduction edge less the substrate's.", "work_of_separation_J_per_m2": "The energy to part the interface into two relaxed slabs, with the film still strained.", "shortest_distance_across_A": "The shortest distance between an atom of the substrate and one of the film.", "interface_dipole_eV": "How far joining raises the film's levels against the substrate's, from where a common vacuum level puts them."}, "search": ["the learned potential PET-MAD, with D3's dispersion, relaxed 32 placings, and has a work of separation of 0.35 J/m² for this one", "HfSe₂ ends, before relaxing and in one cell of its face, in Se, Hf at 1.6 Å", "In₂Si₂O₇ ends, before relaxing and in one cell of its face, in O₂, In at 0.4 Å, Si at 0.9 Å, O at 1.6 Å"], "other_endings": [], "bonding": "shortest distance across 2.96 Å (O–Se, the film's atom first); contacts within 1.17 times their covalent radii and 0.7 Å of both atoms' shortest: none", "structure": {"cell_A": [[-7.51, 0.0, 0.0], [1.877, -9.755, 0.0], [0.0, 0.0, 57.6]], "symbols": "Se Hf Se Se Hf Se Se Hf Se Se Hf Se Se Hf Se Se Hf Se Se Hf Se Se Hf Se Se Hf Se Se Hf Se Se Hf Se Se Hf Se Se Hf Se Se Hf Se Se Hf Se Se Hf Se Se Hf Se Se Hf Se Se Hf Se Se Hf Se Se Hf Se Se Hf Se Se Hf Se Se Hf Se O O In Si O O O Si In O O O O In Si O O O Si In O O O O In Si O O O Si In O O O O In Si O O O Si In O O O O In Si O O O Si In O O O O In Si O O O Si In O O O O In Si O O O Si In O O O O In Si O O O Si In O O O O In Si O O O Si In O O O O In Si O O O Si In O O O O In Si O O O Si In O O O O In Si O O O Si In O O", "substrate_atoms": 72, "positions_from_the_learned_potential_A": [[-1.88, -5.42, 6.57], [-3.76, -6.51, 8.12], [-3.76, -4.33, 9.67], [-1.88, -5.42, 12.78], [-3.75, -6.5, 14.34], [-3.75, -4.34, 15.89], [-1.88, -5.42, 18.97], [-3.75, -6.5, 20.53], [-3.75, -4.34, 22.08], [-1.89, -5.43, 25.19], [-3.73, -6.52, 26.8], [-3.73, -4.31, 28.34], [-3.76, -2.17, 6.57], [-5.64, -3.26, 8.12], [-5.63, -1.08, 9.67], [-3.75, -2.17, 12.78], [-5.63, -3.25, 14.34], [-5.63, -1.08, 15.89], [-3.75, -2.17, 18.97], [-5.63, -3.25, 20.53], [-5.63, -1.08, 22.08], [-3.79, -2.18, 25.18], [-5.65, -3.27, 26.79], [-5.63, -1.05, 28.3], [-5.63, -5.42, 6.57], [-0.0, -6.51, 8.12], [-0.0, -4.33, 9.67], [-5.63, -5.42, 12.78], [0.0, -6.5, 14.34], [0.0, -4.34, 15.89], [-5.63, -5.42, 18.97], [0.0, -6.5, 20.53], [0.0, -4.34, 22.08], [-5.6, -5.41, 25.23], [-0.0, -6.49, 26.74], [-0.03, -4.33, 28.29], [-0.0, -2.17, 6.57], [-1.88, -3.26, 8.12], [-1.88, -1.08, 9.67], [0.0, -2.17, 12.78], [-1.88, -3.25, 14.34], [-1.88, -1.08, 15.89], [0.0, -2.17, 18.97], [-1.88, -3.25, 20.53], [-1.88, -1.08, 22.08], [0.03, -2.17, 25.18], [-1.87, -3.25, 26.71], [-1.88, -1.08, 28.21], [-0.0, -8.67, 6.57], [-3.76, -0.01, 8.12], [-1.88, -7.59, 9.67], [0.0, -8.67, 12.78], [-3.75, -0.0, 14.34], [-1.88, -7.59, 15.89], [0.0, -8.67, 18.97], [-3.75, -0.0, 20.53], [-1.88, -7.59, 22.08], [0.01, -8.64, 25.15], [-1.85, -9.75, 26.7], [-1.84, -7.61, 28.28], [-3.76, -8.67, 6.57], [-0.0, -0.01, 8.12], [-5.63, -7.59, 9.67], [-3.75, -8.67, 12.78], [0.0, 0.0, 14.34], [-5.63, -7.59, 15.89], [-3.75, -8.67, 18.97], [0.0, 0.0, 20.53], [-5.63, -7.59, 22.08], [-3.76, -8.64, 25.19], [1.86, -9.75, 26.72], [-5.64, -7.59, 28.32], [-2.71, -1.44, 50.81], [-6.36, -0.91, 51.03], [-6.43, -2.83, 50.31], [-3.11, -2.84, 50.07], [-4.56, -2.78, 49.28], [-2.01, -3.11, 48.89], [0.47, -2.55, 48.33], [-2.25, -9.31, 47.68], [-5.16, -2.69, 47.21], [-5.78, -4.72, 46.86], [-4.23, -0.85, 46.71], [-3.68, -3.14, 45.61], [-6.6, -2.53, 45.61], [-2.73, -1.31, 45.16], [-3.8, -4.49, 44.71], [-5.24, -4.64, 43.96], [-5.81, -1.16, 43.55], [-3.26, -0.93, 43.13], [-4.7, -1.08, 42.39], [-5.77, -4.26, 41.94], [-1.91, -3.03, 41.49], [-4.82, -2.43, 41.49], [-4.28, -4.69, 40.32], [-2.81, -0.83, 40.32], [-3.32, -2.86, 39.88], [-0.01, -2.79, 39.42], [-2.7, -9.44, 38.68], [-6.41, -2.71, 38.27], [-3.86, -2.48, 37.85], [-5.3, -2.63, 37.11], [-1.99, -2.56, 36.65], [-5.63, -1.34, 36.21], [-5.41, -3.98, 36.21], [-0.49, -3.01, 35.1], [-3.33, -2.4, 34.96], [-3.93, -4.44, 34.62], [-3.72, -1.06, 34.14], [-5.17, -1.3, 33.45], [-2.66, -0.75, 32.96], [-4.53, -4.34, 32.55], [-5.98, -4.28, 31.78], [-5.79, -1.04, 31.45], [-5.86, -2.99, 30.81], [-1.99, -2.41, 31.03], [0.42, -4.7, 50.81], [-3.23, -4.16, 51.03], [-3.3, -6.08, 50.31], [0.02, -6.1, 50.07], [-1.43, -6.03, 49.28], [1.11, -6.36, 48.89], [-3.91, -5.8, 48.33], [-1.0, -2.8, 47.68], [-2.03, -5.94, 47.21], [-2.65, -7.97, 46.86], [-1.1, -4.1, 46.71], [-0.55, -6.39, 45.61], [-3.47, -5.78, 45.61], [0.4, -4.56, 45.16], [-0.67, -7.74, 44.71], [-2.11, -7.89, 43.96], [-2.68, -4.41, 43.55], [-0.13, -4.18, 43.13], [-1.57, -4.33, 42.39], [-2.64, -7.51, 41.94], [-6.29, -6.29, 41.49], [-1.69, -5.68, 41.49], [-1.15, -7.94, 40.32], [0.32, -4.09, 40.32], [-0.19, -6.11, 39.88], [-4.39, -6.04, 39.42], [-1.45, -2.94, 38.68], [-3.28, -5.96, 38.27], [-0.73, -5.73, 37.85], [-2.17, -5.88, 37.11], [-6.37, -5.81, 36.65], [-2.5, -4.59, 36.21], [-2.28, -7.23, 36.21], [-4.87, -6.27, 35.12], [-0.2, -5.65, 34.95], [-0.8, -7.69, 34.61], [-0.6, -4.32, 34.14], [-2.06, -4.56, 33.46], [0.43, -4.01, 32.94], [-1.36, -7.59, 32.53], [-2.84, -7.52, 31.79], [-2.7, -4.28, 31.47], [-2.74, -6.21, 30.82], [-6.35, -5.67, 31.02], [-3.96, -7.95, 50.81], [-0.1, -7.41, 51.03], [-0.17, -9.33, 50.31], [-4.36, -9.35, 50.07], [1.69, -9.28, 49.28], [-3.27, -9.62, 48.89], [-0.78, -9.05, 48.33], [-5.38, -6.06, 47.68], [1.1, -9.19, 47.21], [-1.4, -1.47, 46.86], [-5.48, -7.36, 46.71], [-4.93, -9.64, 45.61], [-0.34, -9.04, 45.61], [-3.98, -7.81, 45.16], [-6.93, -1.24, 44.71], [-0.85, -1.38, 43.96], [0.45, -7.66, 43.55], [-4.51, -7.43, 43.13], [-5.95, -7.58, 42.39], [-1.39, -1.01, 41.94], [-3.16, -9.54, 41.49], [1.44, -8.93, 41.49], [0.1, -1.44, 40.32], [-4.06, -7.34, 40.32], [-4.57, -9.36, 39.88], [-1.26, -9.29, 39.42], [-5.83, -6.19, 38.68], [-0.15, -9.21, 38.27], [-5.11, -8.99, 37.85], [0.96, -9.13, 37.11], [-3.24, -9.06, 36.65], [0.63, -7.84, 36.21], [-1.03, -0.73, 36.21], [-1.74, -9.51, 35.1], [-4.58, -8.91, 34.96], [-7.05, -1.19, 34.61], [-4.96, -7.57, 34.15], [1.1, -7.81, 33.47], [-3.9, -7.25, 32.98], [-0.12, -1.09, 32.53], [-1.59, -1.03, 31.78], [0.49, -7.54, 31.48], [0.39, -9.47, 30.81], [-3.25, -8.9, 31.03]], "relaxed_positions_A": [[-1.88, -5.42, 6.57], [-3.76, -6.51, 8.12], [-3.76, -4.33, 9.67], [-1.88, -5.42, 12.78], [-3.75, -6.5, 14.34], [-3.75, -4.34, 15.89], [-1.88, -5.42, 18.97], [-3.75, -6.5, 20.53], [-3.75, -4.34, 22.08], [-1.89, -5.43, 25.18], [-3.74, -6.52, 26.79], [-3.74, -4.31, 28.33], [-3.76, -2.17, 6.57], [-5.64, -3.26, 8.12], [-5.63, -1.08, 9.67], [-3.75, -2.17, 12.78], [-5.63, -3.25, 14.34], [-5.63, -1.08, 15.89], [-3.75, -2.17, 18.97], [-5.63, -3.25, 20.53], [-5.63, -1.08, 22.08], [-3.79, -2.19, 25.17], [-5.64, -3.26, 26.78], [-5.63, -1.05, 28.3], [-5.63, -5.42, 6.57], [-0.0, -6.51, 8.12], [-0.0, -4.33, 9.67], [-5.63, -5.42, 12.78], [0.0, -6.5, 14.34], [0.0, -4.34, 15.89], [-5.63, -5.42, 18.97], [0.0, -6.5, 20.53], [0.0, -4.34, 22.08], [-5.61, -5.42, 25.22], [-0.0, -6.49, 26.74], [-0.03, -4.33, 28.29], [-0.0, -2.17, 6.57], [-1.88, -3.26, 8.12], [-1.88, -1.08, 9.67], [0.0, -2.17, 12.78], [-1.88, -3.25, 14.34], [-1.88, -1.08, 15.89], [0.0, -2.17, 18.97], [-1.88, -3.25, 20.53], [-1.88, -1.08, 22.08], [0.03, -2.17, 25.18], [-1.87, -3.24, 26.7], [-1.88, -1.08, 28.22], [-0.0, -8.67, 6.57], [-3.76, -0.01, 8.12], [-1.88, -7.59, 9.67], [0.0, -8.67, 12.78], [-3.75, 0.0, 14.34], [-1.88, -7.59, 15.89], [0.0, -8.67, 18.97], [-3.75, 0.0, 20.53], [-1.88, -7.59, 22.08], [0.02, -8.65, 25.15], [-1.85, -9.75, 26.69], [-1.85, -7.61, 28.28], [-3.76, -8.67, 6.57], [-0.0, -0.01, 8.12], [-5.63, -7.59, 9.67], [-3.75, -8.67, 12.78], [0.0, 0.0, 14.34], [-5.63, -7.59, 15.89], [-3.75, -8.67, 18.97], [0.0, 0.0, 20.53], [-5.63, -7.59, 22.08], [-3.76, -8.65, 25.18], [1.86, -9.75, 26.71], [-5.64, -7.6, 28.32], [-2.71, -1.44, 50.8], [-6.36, -0.91, 51.03], [-6.44, -2.83, 50.31], [-3.11, -2.84, 50.07], [-4.57, -2.78, 49.28], [-2.02, -3.11, 48.89], [0.46, -2.54, 48.33], [-2.25, -9.31, 47.67], [-5.16, -2.68, 47.2], [-5.78, -4.72, 46.86], [-4.23, -0.85, 46.71], [-3.69, -3.14, 45.6], [-6.6, -2.53, 45.6], [-2.73, -1.31, 45.16], [-3.8, -4.49, 44.7], [-5.24, -4.63, 43.96], [-5.82, -1.15, 43.55], [-3.27, -0.93, 43.13], [-4.71, -1.08, 42.39], [-5.78, -4.26, 41.93], [-1.91, -3.03, 41.49], [-4.82, -2.42, 41.49], [-4.28, -4.69, 40.32], [-2.81, -0.83, 40.32], [-3.33, -2.86, 39.88], [-0.01, -2.79, 39.42], [-2.7, -9.44, 38.68], [-6.41, -2.71, 38.26], [-3.86, -2.48, 37.85], [-5.3, -2.63, 37.11], [-1.99, -2.56, 36.65], [-5.63, -1.33, 36.21], [-5.41, -3.98, 36.21], [-0.49, -3.01, 35.1], [-3.33, -2.4, 34.96], [-3.93, -4.44, 34.61], [-3.72, -1.06, 34.14], [-5.16, -1.3, 33.44], [-2.65, -0.74, 32.98], [-4.53, -4.34, 32.56], [-5.98, -4.28, 31.77], [-5.78, -1.04, 31.44], [-5.86, -2.99, 30.8], [-2.01, -2.41, 31.04], [0.41, -4.69, 50.8], [-3.24, -4.16, 51.03], [-3.31, -6.08, 50.31], [0.02, -6.09, 50.07], [-1.44, -6.03, 49.28], [1.11, -6.36, 48.89], [-3.92, -5.8, 48.33], [-1.0, -2.8, 47.67], [-2.03, -5.93, 47.2], [-2.65, -7.97, 46.86], [-1.11, -4.1, 46.71], [-0.56, -6.39, 45.6], [-3.47, -5.78, 45.6], [0.4, -4.56, 45.16], [-0.67, -7.74, 44.7], [-2.11, -7.89, 43.96], [-2.69, -4.41, 43.55], [-0.14, -4.18, 43.13], [-1.58, -4.33, 42.39], [-2.65, -7.51, 41.93], [-6.29, -6.28, 41.49], [-1.69, -5.68, 41.49], [-1.15, -7.94, 40.32], [0.31, -4.08, 40.32], [-0.2, -6.11, 39.88], [-4.4, -6.04, 39.42], [-1.45, -2.93, 38.68], [-3.28, -5.96, 38.26], [-0.73, -5.73, 37.85], [-2.17, -5.88, 37.11], [-6.37, -5.81, 36.65], [-2.5, -4.58, 36.21], [-2.29, -7.23, 36.21], [-4.87, -6.27, 35.13], [-0.2, -5.65, 34.95], [-0.8, -7.69, 34.6], [-0.6, -4.32, 34.14], [-2.06, -4.56, 33.46], [0.44, -4.01, 32.94], [-1.36, -7.59, 32.53], [-2.84, -7.52, 31.78], [-2.7, -4.28, 31.47], [-2.75, -6.21, 30.82], [-6.36, -5.67, 31.02], [-3.97, -7.95, 50.8], [-0.11, -7.41, 51.03], [-0.18, -9.33, 50.31], [-4.36, -9.35, 50.07], [1.69, -9.28, 49.28], [-3.27, -9.61, 48.89], [-0.79, -9.05, 48.33], [-5.38, -6.05, 47.67], [1.1, -9.19, 47.2], [-1.4, -1.47, 46.86], [-5.49, -7.35, 46.71], [-4.94, -9.64, 45.6], [-0.34, -9.03, 45.6], [-3.98, -7.81, 45.16], [-6.93, -1.23, 44.7], [-0.86, -1.38, 43.96], [0.44, -7.66, 43.55], [-4.52, -7.43, 43.13], [-5.96, -7.58, 42.39], [-1.4, -1.0, 41.93], [-3.16, -9.54, 41.49], [1.44, -8.93, 41.49], [0.1, -1.44, 40.32], [-4.07, -7.33, 40.32], [-4.58, -9.36, 39.88], [-1.27, -9.29, 39.42], [-5.83, -6.19, 38.68], [-0.15, -9.21, 38.26], [-5.11, -8.98, 37.85], [0.96, -9.13, 37.11], [-3.24, -9.06, 36.65], [0.62, -7.84, 36.21], [-1.03, -0.73, 36.21], [-1.74, -9.51, 35.11], [-4.58, -8.91, 34.96], [-7.05, -1.19, 34.6], [-4.96, -7.57, 34.15], [1.1, -7.81, 33.46], [-3.89, -7.24, 32.99], [-0.12, -1.09, 32.53], [-1.59, -1.02, 31.78], [0.49, -7.54, 31.48], [0.39, -9.47, 30.81], [-3.26, -8.9, 31.04]], "largest_force_eV_per_A": 0.04}, "run_times": ["structure search with the learned potential PET-MAD and D3 (204 atoms): 766 s on 16 vCPUs (AMD EPYC).", "r²SCAN+rVV10 potentials and edges of a bulk crystal in our DFT code, 2 runs (3 to 11 atoms): 3 to 7 s each on 16 vCPUs (AMD EPYC).", "HSE06 band edges of a bulk crystal in our DFT code, 2 runs (3 to 11 atoms): 6 to 8 s each on 16 vCPUs (AMD EPYC).", "r²SCAN+rVV10 relaxation of a slab in our DFT code, 3 runs (72 to 204 atoms): 68 to 480 s each on 16 vCPUs (AMD EPYC, Intel Xeon).", "r²SCAN+rVV10 single point of a slab in our DFT code, 3 runs (72 to 204 atoms): 57 to 368 s each on 16 vCPUs (AMD EPYC)."]}